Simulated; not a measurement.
{"material": "I4/mmm Ca₄Sb₂O(001) on F-43m CdTe(100)", "family": "junctions of semiconductors and insulators", "design": {"substrate": "CdTe", "film": "Ca4Sb2O", "fit": 1}, "method": "One abrupt interface between two stoichiometric slabs in vacuum, at 0 K, with the film strained to the substrate. Indices are on the axes of each space group's standard setting. Each crystal was relaxed beforehand in r²SCAN+rVV10 in VASP. The learned potential PET-MAD ranked its faces and endings, and with D3 chose the arrangement, and but for magnetic metals and some other magnets set the film's thinning and inner displacements and each slab's far face, which DFT holds as they are. r²SCAN+rVV10 in our DFT code (PAW, 480 eV, dipole correction) relaxed up to 6 Å on each side of the interface, and the same atoms of each slab alone, for up to three pairs of endings. The values are those of the pair with the highest work of separation less the cost of its two cuts, which is the potential's less what the bare slabs gain in DFT. Band edges are those of the unstrained bulk crystals in HSE06, plus any spin–orbit shift from r²SCAN in VASP, lined up by the atoms' potentials in each slab's middle, and followed to the interface along any field there.", "check_against_measurements": {"summary": "The valence offsets were compared with published measurements on 103 pairs, whatever face was measured, and the conduction offsets on 40, many of them derived from measured gaps. They were 0.91 and 0.93 eV off (root mean square). Half of the valence offsets were within 0.38 eV, but 19 missed by over 1 eV, and the worst by 3.9 eV. Sorted afterwards, those with a face that is said to be made neutral by a partly filled plane, or with a warning of a field, did no better than predicting no change, and those with a gap of over 6 eV were about 1.2 eV off. The work and the dipole are unchecked. About a fifth of the library was added after this comparison: most of its magnets, ordered alloys and semimetals, every crystal of over 24 atoms, and those with Pr, Nd or a noble gas.", "properties": {"valence offset": {"bar": "missed, with a mean error in a change of 0.92 eV, against a bar of 0.35 and 1.76 for predicting no change", "least_change_taken_as_resolved": "0.95 eV"}, "conduction offset": {"bar": "missed, with a mean error in a change of 0.70 eV, against a bar of 0.35 and 1.42 for predicting no change", "least_change_taken_as_resolved": "0.95 eV"}}}, "known_limit": "Our DFT code often warns that a k-mesh, which is shifted off Γ, lacks the crystal's symmetry. For 107 bulk crystals with that warning, the HSE06 gaps were within 0.1 eV of VASP's. Its effect on the slabs is untested.", "warnings": ["Nothing tests how far the two crystals would react in time, or whether this interface could be grown. Other faces, endings or oxygen contents can give very different values."], "caution": "Some of these results are doubtful; see the notes after them.", "substrate": {"formula": "CdTe", "space_group": "F-43m", "lattice_lengths_A": [6.527, 6.527, 6.527], "face": "(100)", "cells_in_the_ending": 2, "outer_planes_before_relaxing": "Cd, Te₂ at 1.6 Å", "on_the_relaxed_bare_face": "each element's outermost atom lies at a depth of 0.0 Å for Cd and 0.0 Å for Te", "hse06_gap_eV": 1.29, "r2scan_rvv10_gap_without_spin_orbit_coupling_eV": 1.17, "spin_orbit_coupling_included": true, "bare_ionisation_energy_eV": 5.31, "bare_electron_affinity_eV": 4.01}, "film": {"formula": "Ca4Sb2O", "space_group": "I4/mmm", "lattice_lengths_A": [4.679, 4.679, 16.253], "face": "(001)", "cells_in_the_ending": 1, "outer_planes_before_relaxing": "Ca, Sb at 0.4 Å, Ca₂O at 2.7 Å", "on_the_relaxed_bare_face": "each element's outermost atom lies at a depth of 0.0 Å for Ca, 0.3 Å for Sb and 2.5 Å for O", "note": "The lattice lengths are the unstrained crystal's, and the bare levels the strained film's.", "hse06_gap_eV": 1.36, "r2scan_rvv10_gap_without_spin_orbit_coupling_eV": 1.24, "spin_orbit_coupling_included": true, "bare_ionisation_energy_eV": 3.93, "bare_electron_affinity_eV": 2.56}, "fit": "2 cells of Ca₄Sb₂O(001) on 2 of CdTe(100), with [110] along [001], in 42.6 Å² and 70 atoms; the film is strained by −1.4% and −1.4% in the plane and +0.9% along its normal", "values": {"valence_offset_eV": 0.45, "conduction_offset_eV": 0.53, "work_of_separation_J_per_m2": 0.75, "shortest_distance_across_A": 2.87, "interface_dipole_eV": -0.93, "alignment": "staggered (type II), with the lower conduction edge in CdTe and the higher valence edge in Ca₄Sb₂O"}, "standard_errors": {}, "definitions": {"valence_offset_eV": "The film's valence edge less the substrate's.", "conduction_offset_eV": "The film's conduction edge less the substrate's.", "work_of_separation_J_per_m2": "The energy to part the interface into two relaxed slabs, with the film still strained.", "shortest_distance_across_A": "The shortest distance between an atom of the substrate and one of the film.", "interface_dipole_eV": "How far joining raises the film's levels against the substrate's, from where a common vacuum level puts them."}, "search": ["the learned potential PET-MAD, with D3's dispersion, relaxed 32 placings of 2 pairs of endings, and has a work of separation of 0.78 J/m² for this one", "CdTe(100) is made neutral by a partly filled outer plane, and ends, before relaxing and in 2 cells of its face, in Cd, Te₂ at 1.6 Å", "Ca₄Sb₂O ends, before relaxing and in one cell of its face, in Ca, Sb at 0.4 Å, Ca₂O at 2.7 Å"], "other_endings": ["in the same DFT with CdTe ending in Te, Cd₂ at 1.6 Å, which ranks 0.65 J/m² behind: valence offset +1.61 eV, conduction offset +1.68 eV, dipole −0.71 eV and work of separation 0.35 J/m², with a bare ionisation energy of 6.25 eV for CdTe and Ca–Te nearest across (its joined cell's furthest atom, of Cd, moved 0.52 Å; less sure, for charge in r²SCAN's own bands)"], "bonding": "shortest distance across 2.87 Å (Sb–Cd, the film's atom first); contacts within 1.17 times their covalent radii and 0.7 Å of both atoms' shortest: Sb–Cd 2.3 per nm² at 2.87 Å, Ca–Te 4.7 per nm² at 3.15–3.16 Å, Ca–Cd 4.7 per nm² at 3.43 Å", "structure": {"cell_A": [[4.615, 4.615, 0.0], [-4.615, 4.615, 0.0], [0.0, 0.0, 57.6]], "symbols": "Cd Te Te Cd Cd Te Te Cd Cd Te Te Cd Cd Te Te Cd Cd Te Te Cd Cd Te Te Cd Cd Te Te Cd Ca Sb Ca Ca O Sb Ca Ca Sb Ca Ca O Sb Ca Ca Sb Ca Ca O Sb Ca Ca Sb Ca Ca O Sb Ca Ca Sb Ca Ca O Sb Ca Ca Sb Ca Ca O Sb Ca", "substrate_atoms": 28, "positions_from_the_learned_potential_A": [[-2.31, 6.92, 6.62], [-0.32, 2.31, 6.66], [0.32, 6.92, 6.65], [0.0, 0.0, 8.33], [0.0, 4.62, 8.34], [2.31, 4.6, 9.98], [-2.31, 4.63, 9.98], [-2.31, 6.92, 11.61], [-2.31, 2.31, 11.61], [0.0, 2.31, 13.24], [-0.0, 6.92, 13.24], [-4.62, 4.62, 14.87], [0.0, 4.62, 14.87], [2.31, 4.62, 16.5], [-2.31, 4.62, 16.5], [-2.31, 6.92, 18.14], [-2.31, 2.31, 18.14], [-0.0, 2.31, 19.77], [-0.0, 6.92, 19.77], [-4.62, 4.62, 21.4], [0.0, 4.62, 21.4], [2.29, 4.61, 23.0], [-2.3, 4.61, 23.05], [2.24, 2.35, 24.64], [2.23, 6.87, 24.65], [-0.05, 2.08, 26.28], [-0.04, 7.17, 26.29], [-0.64, 4.62, 27.16], [0.44, 2.31, 50.98], [-1.87, 4.62, 50.73], [0.44, 4.61, 48.42], [-1.87, 2.31, 48.42], [0.44, 2.31, 48.48], [-1.87, 4.62, 46.14], [0.44, 2.31, 45.7], [-1.87, 4.62, 42.95], [0.44, 2.31, 42.51], [-1.87, 2.31, 40.22], [0.44, 4.62, 40.23], [-1.87, 4.62, 40.23], [0.44, 2.31, 37.94], [-1.87, 4.62, 37.5], [0.44, 2.31, 34.75], [-1.87, 4.62, 34.31], [-4.2, 4.62, 32.06], [-1.87, 6.94, 32.04], [0.44, 2.29, 32.04], [-1.85, 4.62, 29.76], [0.45, 2.23, 29.37], [0.44, 6.92, 50.98], [2.74, 4.62, 50.73], [-4.18, 4.61, 48.42], [-1.87, 6.92, 48.42], [0.44, 6.92, 48.48], [2.75, 4.62, 46.14], [0.44, 6.92, 45.7], [2.75, 4.62, 42.95], [0.44, 6.92, 42.51], [-1.87, 6.92, 40.22], [-4.18, 4.62, 40.23], [2.75, 4.62, 40.23], [0.44, 6.92, 37.94], [2.75, 4.62, 37.5], [0.44, 6.92, 34.75], [2.75, 4.62, 34.31], [0.46, 4.61, 32.03], [-1.87, 2.29, 32.04], [0.44, 6.94, 32.02], [2.7, 4.62, 29.77], [0.45, 6.99, 29.39]], "relaxed_positions_A": [[-2.31, 6.92, 6.62], [-0.32, 2.31, 6.66], [0.32, 6.92, 6.65], [0.0, 0.0, 8.33], [0.0, 4.62, 8.34], [2.31, 4.6, 9.98], [-2.31, 4.63, 9.98], [-2.31, 6.92, 11.61], [-2.31, 2.31, 11.61], [0.0, 2.31, 13.24], [0.0, 6.92, 13.24], [-4.62, 4.62, 14.87], [0.0, 4.62, 14.87], [2.31, 4.62, 16.5], [-2.31, 4.62, 16.5], [-2.31, 6.92, 18.14], [-2.31, 2.31, 18.14], [0.0, 2.31, 19.77], [0.0, 6.92, 19.77], [-4.62, 4.62, 21.4], [0.0, 4.62, 21.4], [2.3, 4.61, 22.99], [-2.3, 4.61, 23.04], [2.25, 2.35, 24.65], [2.25, 6.88, 24.65], [-0.03, 2.07, 26.27], [-0.03, 7.16, 26.28], [-0.62, 4.62, 27.18], [0.43, 2.31, 51.0], [-1.87, 4.62, 50.75], [0.43, 4.61, 48.44], [-1.87, 2.31, 48.44], [0.43, 2.31, 48.5], [-1.87, 4.61, 46.15], [0.43, 2.31, 45.71], [-1.87, 4.61, 42.97], [0.43, 2.31, 42.53], [-1.87, 2.31, 40.24], [0.43, 4.61, 40.24], [-1.87, 4.62, 40.24], [0.43, 2.31, 37.96], [-1.87, 4.61, 37.52], [0.43, 2.31, 34.77], [-1.87, 4.61, 34.33], [-4.2, 4.62, 32.07], [-1.87, 6.94, 32.05], [0.44, 2.29, 32.04], [-1.85, 4.61, 29.76], [0.44, 2.22, 29.39], [0.43, 6.92, 51.0], [2.74, 4.62, 50.75], [-4.18, 4.61, 48.44], [-1.87, 6.92, 48.44], [0.43, 6.92, 48.5], [2.74, 4.61, 46.15], [0.43, 6.92, 45.71], [2.74, 4.61, 42.97], [0.43, 6.92, 42.53], [-1.87, 6.92, 40.24], [-4.18, 4.61, 40.24], [2.74, 4.62, 40.24], [0.43, 6.92, 37.96], [2.74, 4.61, 37.52], [0.43, 6.92, 34.77], [2.74, 4.61, 34.33], [0.45, 4.61, 32.04], [-1.87, 2.29, 32.05], [0.44, 6.94, 32.03], [2.69, 4.61, 29.78], [0.44, 7.0, 29.4]], "largest_force_eV_per_A": 0.013}, "notes_on_the_results": {"warnings": ["CdTe's bare levels, and so the dipole, are those of its partly filled plane, and may be far from a real surface's. So may the line-up, where the crystals hardly bond.", "Alone, the slab of CdTe has rearranged, moving an atom of Cd by 1.6 Å. Its bare levels are that slab's, and the work is measured against it."]}, "run_times": ["structure search with the learned potential PET-MAD and D3 (70 atoms): 98 s on 16 vCPUs (Intel Xeon).", "r²SCAN+rVV10 potentials and edges of a bulk crystal in our DFT code, 2 runs (2 to 7 atoms): 4 to 9 s each on 16 vCPUs (AMD EPYC).", "HSE06 band edges of a bulk crystal in our DFT code, 2 runs (2 to 7 atoms): 9 s each on 16 vCPUs (AMD EPYC).", "r²SCAN+rVV10 relaxation of a slab in our DFT code, 5 runs (28 to 70 atoms): 25 to 521 s each on 16 vCPUs (AMD EPYC, Intel Xeon).", "r²SCAN+rVV10 single point of a slab in our DFT code, 5 runs (28 to 70 atoms): 24 to 263 s each on 16 vCPUs (AMD EPYC, Intel Xeon)."]}